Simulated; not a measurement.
{"formula": "Cm2AsSe", "space_group": "R-3m", "property": "orbital make-up of the electronic states", "method": {"name": "r²SCAN+rVV10, with Löwdin's projections of the states", "program": "our DFT code", "known_error": "In our tests on 61 crystals, our DFT code and VASP agreed within 0.05 eV on a centre and 1 point on a share nine times in ten, but another choice of orbitals often changes a share by 10 to 60% of itself, and typically moves a centre by 0.1 eV, or by 0.3 for an early metal's d and 0.7 for a metal's p."}, "notes": ["Our DFT code projects the states on free atoms' orbitals, made orthogonal by Löwdin's method, and our own script averages over energy, so counts and shares are approximate.", "A shell's centre is the mean energy of the middle 80% of its filled states, over all its element's atoms, and its marks are the means around their 10% and 90% points. Its count includes its share of the bonds, so a formally empty shell has one too.", "Energies are from the Fermi level, and states are counted down to −12 eV, or −17 for Cm 6d, As 4s, As 4p and Se 4p. A shell may have gaps between its marks, so its centre is a mean and needn't be a level. Weight in a distant band can pull a mark far out, and the centre too.", "In reality the 5f states of Cm are much changed by spin–orbit coupling and by correlation, which are left out, so their figures are only a rough guide.", "Densities of states are of both spins, and are converged to about 5%, except beside narrow peaks and in dips. Those at the Fermi level are averaged over about 0.1 eV, so beside a steep edge they take in its tail.", "The rest of the states lies in shells that aren't named, such as most elements' outer s, or in no orbital, as between the atoms. Most metals' empty p shells aren't projected on, so their neighbours' counts and shares take in part of that weight.", "The d shell of Cm is wide enough to take in part of the neighbours' states, so its weight in the filled states and at the Fermi level can be too high.", "These states are calculated without spin–orbit coupling, which would split Se 4p.", "The remaining notes are on the crystal's structure and ground state.", "Nearly all the compounds of Cm from which the hull is built are copies of like elements' compounds, so a missing competing phase is likelier than usual."], "caution": "The crystal's structure or ground state is in some doubt; see the notes after the results.", "structure": {"cell": {"a": 4.161, "c": 20.32}, "sites": [["Cm", "6c", 0, 0, 0.2531], ["As", "3a", 0, 0, 0], ["Se", "3b", 0, 0, 0.5]], "relaxed_in": "r²SCAN+rVV10", "starting_structure": "a guess, made by putting other elements into another crystal's structure, with its cell estimated from like compounds, by learned potentials and a fit to DFT's volumes"}, "values": {"filled_shells": {"Cm 6d": {"electrons_per_atom": 2.1, "centre_eV": null, "lower_mark_eV": null, "upper_mark_eV": -0.6}, "Cm 5f": {"electrons_per_atom": 7.1, "centre_eV": -4.03, "lower_mark_eV": -4.4, "upper_mark_eV": -3.5}, "As 4s": {"electrons_per_atom": 1.4, "centre_eV": -11.11, "lower_mark_eV": -11.4, "upper_mark_eV": -10.3}, "As 4p": {"electrons_per_atom": 3.7, "centre_eV": -3.03, "lower_mark_eV": -4.7, "upper_mark_eV": -2.2}, "Se 4p": {"electrons_per_atom": 4.4, "centre_eV": -4.62, "lower_mark_eV": -5.7, "upper_mark_eV": -3.0}}, "states_at_the_fermi_level_per_eV_per_atom": 0.41, "mean_states_per_eV_per_atom_in_ranges_from_the_fermi_level": {"−1.5 to 0 eV": 0.17, "−0.3 to 0 eV": 0.38, "0 to 0.3 eV": 0.45, "0 to 1.5 eV": 2.18}, "shares_at_the_fermi_level_percent": {"Cm 6d": 65, "Cm 5f": 23, "As 4p": 4, "Se 4p": 4, "the rest": 4}, "states_at_the_fermi_level_per_eV_per_atom_of_its_element": {"Cm 6d": 0.53, "Cm 5f": 0.19, "As 4s": 0.002, "As 4p": 0.068, "Se 4p": 0.06}}, "ground_state": {"method": "r²SCAN+rVV10", "program": "our DFT code", "energy_above_hull_meV_per_atom": 0, "magnetic_order": "antiferromagnetic"}, "notes_on_the_results": {"notes": ["Part of Cm 6d lies far down, among the s bands, which pull its lower mark down to −10.9 eV, and can pull its centre too, which comes out at −3.86 eV, so neither is given as a value.", "Within 1.5 eV of the Fermi level the density of states, per eV and atom and averaged over about 0.1 eV, is highest (7.32) at +1.25 eV. It stays above half of that from +1.02 to +1.38 eV. Within 1.5 eV of the Fermi level it is lowest (0.004) at −1.40 eV.", "The remaining notes are on the crystal's structure and ground state.", "In its magnetic order, a distortion strains the crystal by up to 0.5%, which is averaged out in the structure that is given.", "r²SCAN+rVV10 can choose the wrong magnetic order in a metal."]}, "run_times": {"this_property": ["Our DFT code, r²SCAN+rVV10 single point with density of states (8 atoms, 270 k-points, 1,600-point k-mesh for the density of states, spin-polarised): 92 s on 16 vCPUs (Intel Xeon)."]}}